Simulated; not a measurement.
{"property": "wetting of a surface by a metal: the energies of its first pseudomorphic layers", "metal": "Pt", "substrate": "bare TiC(100)", "series": ["Whole layers on bare TiC(100), by the metal", "Whole layers of Pt, by the substrate"], "slab": "The slab was cut from the bulk crystal, with 4 atomic layers. The lowest 2 are held at the bulk's places. Its cell has 8 atoms. ", "method": "Plane-wave PAW DFT, with a dipole correction, a 16×16 k-mesh shifted off Γ and 0.15 eV of Gaussian smearing, from which the energies are extrapolated to none. r²SCAN+rVV10 (cutoff 570 eV) chose the structures. PBEsol (420 eV), rev-vdW-DF2 (420 eV) and RPBE (420 eV) relaxed those again wherever they give a value, with no wider search. All are on r²SCAN+rVV10's lattice. In the DFT code each final energy had a search for lower electronic states with collinear spins, which doesn't try every magnetic order. There is no spin–orbit, zero-point or thermal term, and no vibrations were calculated. The free atom is in each method's lowest state, which needn't be the real atom's.", "search": "Each layer has one atom in the face's smallest cell. It was relaxed from several symmetric places on each of the lowest stacks so far. Each method then relaxed the best again from a shifted start with no symmetry, while the other places may be saddles. The face's smallest cell allows nothing with a longer period, such as a slightly denser or looser layer, a dislocation, a ripple, or an alloy or antiferromagnetic order within a layer, any of which could lie lower. The clean face is unreconstructed too, which favours wetting where the real one reconstructs.", "definitions": "A layer's energy is the best stack's with it less the best without it, for each atom, over the unstrained bulk metal. If the first is negative, a whole layer is lower than large islands on this bare surface, so the metal wets it in equilibrium. If it's positive, this pseudomorphic layer alone doesn't wet.", "known_errors": "This method missed our own mark against measurements. In r²SCAN+rVV10 the first layer's sign gave the observed growth in 29 of 35 pairs, and wrongly said 'wets' in 1 and 'does not wet' in 5, while guessing that metals alone are wetted gets 29. Most of the latter misses are cobalt's. Real growth needn't be in equilibrium, and no nitride or carbide was among those pairs. On twelve of their own faces, metals' layers, which should be zero, were within 0.04 eV of it (about 1% of their cohesive energies). The smallest cell can hold a layer that isn't stable. ", "doubts": ["Some of these results are doubtful; see the notes after them."], "layers'_energies_over_the_bulk_metal_eV": {"layer 1": {"r²SCAN+rVV10": 0.38, "PBEsol": 0.33, "rev-vdW-DF2": 0.25, "RPBE": 0.22}, "layer 2": {"r²SCAN+rVV10": 0.05, "PBEsol": 0.01, "rev-vdW-DF2": -0.01, "RPBE": -0.06}, "layer 3": {"r²SCAN+rVV10": 0.18, "PBEsol": 0.18, "rev-vdW-DF2": 0.18, "RPBE": 0.17}}, "agreement_on_the_sign": {"layer 1": "all 4 methods agree", "layer 2": "the methods disagree", "layer 3": "all 4 methods agree"}, "first_layer's_change_of_the_surface_energy_J_per_m2": {"r²SCAN+rVV10": 0.66, "PBEsol": 0.57, "rev-vdW-DF2": 0.42, "RPBE": 0.38}, "first_layer's_binding_against_free_atoms_eV": {"r²SCAN+rVV10": 5.73, "PBEsol": 6.08, "rev-vdW-DF2": 5.66, "RPBE": 4.61}, "free_atom's_unpaired_electrons": {"r²SCAN+rVV10": 2.0, "PBEsol": 2.0, "rev-vdW-DF2": 2.0, "RPBE": 2.0}, "bulk_metal_cohesive_energy_eV": {"r²SCAN+rVV10": 6.11, "PBEsol": 6.41, "rev-vdW-DF2": 5.9, "RPBE": 4.83}, "in_r²SCAN+rVV10": {"surface_cell_ang": [[2.542, -1.695], [1.695, 2.542]], "bulk_metal": "fcc, with a = 3.926 Å", "principal_strains_of_the_layers_percent": {"against its own fcc (100)": [10.1, 10.1], "against bcc (100) at the same volume per atom": [-1.9, -1.9]}, "clean_slab": {"work_function_eV": 4.52}, "with 1 layer": {"neighbours_beneath_from_the_first_layer_up": ["1 C at 1.96 Å, and straight above C at a depth of 1.96 Å"], "top_layer's_other_places_over_this_one_eV": {"2 C at 2.39 Å and 2 Ti at 2.53 Å": 0.74, "1 Ti at 2.40 Å, and straight above Ti at a depth of 2.40 Å": 1.55}, "bader_charges_from_the_first_layer_up_e": [-0.33], "Hirshfeld_moments_from_the_first_layer_up_muB": [0.0], "top_layer's_d_band_centre_within_-10_to_8_eV_of_the_Fermi_level_eV": -2.6, "work_function_eV": 4.3, "atoms_ang": ["Ti 0.000 0.000 2.000", "C 2.118 0.424 2.000", "C 0.000 0.000 4.160", "Ti 2.118 0.424 4.160", "Ti 0.000 0.000 6.302", "C 2.118 0.424 6.312", "Ti 2.118 0.424 8.438", "C 0.000 0.000 8.399", "Pt 0.000 0.000 10.362"]}, "with 2 layers": {"neighbours_beneath_from_the_first_layer_up": ["1 C at 1.98 Å, and straight above C at a depth of 1.98 Å", "4 Pt at 2.74 Å, and straight above Ti at a depth of 3.64 Å"], "bader_charges_from_the_first_layer_up_e": [-0.13, -0.13], "Hirshfeld_moments_from_the_first_layer_up_muB": [0.0, 0.0], "top_layer's_d_band_centre_within_-10_to_8_eV_of_the_Fermi_level_eV": -1.76, "work_function_eV": 5.84, "atoms_ang": ["Ti 0.000 0.000 2.000", "C 2.118 0.424 2.000", "C 0.000 0.000 4.160", "Ti 2.118 0.424 4.160", "Ti 0.000 0.000 6.302", "C 2.118 0.424 6.311", "Ti 2.118 0.424 8.438", "C 0.000 0.000 8.421", "Pt 0.000 0.000 10.399", "Pt 2.118 0.424 12.079"]}, "with 3 layers": {"neighbours_beneath_from_the_first_layer_up": ["1 C at 1.99 Å, and straight above C at a depth of 1.99 Å", "4 Pt at 2.76 Å, and straight above Ti at a depth of 3.71 Å", "4 Pt at 2.66 Å, and straight above Pt at a depth of 3.27 Å"], "bader_charges_from_the_first_layer_up_e": [-0.19, 0.01, -0.06], "Hirshfeld_moments_from_the_first_layer_up_muB": [0.0, 0.0, 0.0], "top_layer's_d_band_centre_within_-10_to_8_eV_of_the_Fermi_level_eV": -2.05, "work_function_eV": 5.61, "atoms_ang": ["Ti 0.000 0.000 2.000", "C 2.118 0.424 2.000", "C 0.000 0.000 4.160", "Ti 2.118 0.424 4.160", "Ti 0.000 0.000 6.301", "C 2.118 0.424 6.313", "Ti 2.118 0.424 8.425", "C 0.000 0.000 8.428", "Pt 0.000 0.000 10.415", "Pt 2.118 0.424 12.135", "Pt 4.237 0.847 13.688"]}}, "notes_on_the_results": {"doubts": ["The program questioned the state or energy of the free atom in PBEsol (fractionally_occupied_shell) and the free atom in rev-vdW-DF2 (fractionally_occupied_shell)."]}, "run_times": ["r²SCAN+rVV10 relaxation of a clean slab (8 atoms): 42 s on 16 vCPUs (AMD EPYC).", "r²SCAN+rVV10 relaxation of whole layers, with the search for lower states, in the DFT code, 9 runs (9 to 11 atoms): 99 to 766 s each on 8 vCPUs (AMD EPYC, Intel Xeon).", "r²SCAN+rVV10 relaxation of whole layers from a shifted start, with no symmetry, in the DFT code, 7 runs (9 to 11 atoms): 66 to 130 s each on 8 vCPUs (AMD EPYC).", "PBEsol relaxation of a clean slab (8 atoms): 7 s on 16 vCPUs (AMD EPYC).", "PBEsol relaxation of whole layers, with the search for lower states, in the DFT code, 3 runs (9 to 11 atoms): 40 to 58 s each on 8 vCPUs (AMD EPYC).", "PBEsol relaxation of whole layers from a shifted start, with no symmetry, in the DFT code, 3 runs (9 to 11 atoms): 34 to 48 s each on 8 vCPUs (AMD EPYC).", "rev-vdW-DF2 relaxation of a clean slab (8 atoms): 9 s on 16 vCPUs (AMD EPYC).", "rev-vdW-DF2 relaxation of whole layers, with the search for lower states, in the DFT code, 3 runs (9 to 11 atoms): 43 to 66 s each on 8 vCPUs (AMD EPYC).", "rev-vdW-DF2 relaxation of whole layers from a shifted start, with no symmetry, in the DFT code, 3 runs (9 to 11 atoms): 40 to 51 s each on 8 vCPUs (AMD EPYC).", "RPBE relaxation of a clean slab (8 atoms): 9 s on 16 vCPUs (AMD EPYC).", "RPBE relaxation of whole layers, with the search for lower states, in the DFT code, 3 runs (9 to 11 atoms): 38 to 65 s each on 8 vCPUs (AMD EPYC).", "RPBE relaxation of whole layers from a shifted start, with no symmetry, in the DFT code, 3 runs (9 to 11 atoms): 38 to 56 s each on 8 vCPUs (AMD EPYC).", "r²SCAN+rVV10 single point of a clean slab, with the search for lower states, in the DFT code (8 atoms): 55 s on 16 vCPUs (AMD EPYC).", "r²SCAN+rVV10 states of a free atom in the DFT code (1 atoms): 323 s on 8 vCPUs (AMD EPYC).", "r²SCAN+rVV10 relaxation of a bulk metal in the DFT code (1 atoms): 10 s on 8 vCPUs (AMD EPYC).", "PBEsol single point of a clean slab, with the search for lower states, in the DFT code (8 atoms): 27 s on 16 vCPUs (AMD EPYC).", "PBEsol states of a free atom in the DFT code (1 atoms): 16 s on 8 vCPUs (AMD EPYC).", "PBEsol relaxation of a bulk metal in the DFT code (1 atoms): 7 s on 8 vCPUs (AMD EPYC).", "rev-vdW-DF2 single point of a clean slab, with the search for lower states, in the DFT code (8 atoms): 26 s on 16 vCPUs (AMD EPYC).", "rev-vdW-DF2 states of a free atom in the DFT code (1 atoms): 41 s on 8 vCPUs (AMD EPYC).", "rev-vdW-DF2 relaxation of a bulk metal in the DFT code (1 atoms): 9 s on 8 vCPUs (AMD EPYC).", "RPBE single point of a clean slab, with the search for lower states, in the DFT code (8 atoms): 24 s on 16 vCPUs (AMD EPYC).", "RPBE states of a free atom in the DFT code (1 atoms): 24 s on 8 vCPUs (AMD EPYC).", "RPBE relaxation of a bulk metal in the DFT code (1 atoms): 8 s on 8 vCPUs (AMD EPYC)."]}